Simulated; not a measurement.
{"material": "P4₂/mnm TaO₂(100) on P-3m1 HfS₂(0001)", "family": "metals on semiconductors and insulators", "design": {"substrate": "HfS2", "film": "TaO2", "fit": 1}, "method": "One abrupt interface between two stoichiometric slabs in vacuum, at 0 K, with the film strained to the substrate. Indices are on the axes of each space group's standard setting. Each crystal was relaxed beforehand in r²SCAN+rVV10 in VASP. The learned potential PET-MAD ranked its faces and endings, and with D3 chose the arrangement, and but for magnetic metals and some other magnets set the film's thinning and inner displacements and each slab's far face, which DFT holds as they are. r²SCAN+rVV10 in our DFT code (PAW, 480 eV, dipole correction) relaxed up to 6 Å on each side of the interface, and the same atoms of each slab alone, for up to three pairs of endings. The values are those of the pair with the highest work of separation less the cost of its two cuts, which is the potential's less what the bare slabs gain in DFT. Band edges are those of the unstrained bulk crystals in HSE06, plus any spin–orbit shift from r²SCAN in VASP, lined up by the atoms' potentials in each slab's middle, and followed to the interface along any field there.", "check_against_measurements": {"summary": "The barriers were compared with published measurements on 249 pairs, whatever face was measured and with a pair's two barriers related by its measured gap, and were 0.45 eV off for electrons and 0.53 for holes (root mean square), with the largest misses on wide gaps. Their differences between two substrates under one metal beat predicting none, though for electrons only narrowly without the gaps of over 5 eV, but those between two metals on one substrate didn't: they were 0.44 eV off against 0.38, though 70% of those measured at 0.2 eV or more had the right sign. The works were compared with those of 62 pairs, mostly from liquid drops on ceramics or glass and then raised by 28% (the median by which the solid metals' calculated surface energies exceed their liquids' measured surface tensions), and were 0.76 J/m² too high on average, most of all on nitrides, SiC and diamond, and their differences were worse than predicting none (1.04 against 0.54 J/m²). The dipole is unchecked. Where two metals' barriers were calculated to differ by 0.65 eV or more, the measured difference was typically a third of that, so a ranking of metals is the calculation's, and may not hold in real contacts. The 25 electron barriers that were calculated at 0.6 eV or less, with 1.5 eV or more for holes, were 0.5 eV too low on average. About a fifth of the library was added after this comparison: most of its magnets, ordered alloys and semimetals, every crystal of over 24 atoms, and those with Pr, Nd or a noble gas. Eleven electron barriers with those metals, seven of them Cr's, were then 0.77 eV off, or 0.43 without Cr on BN, which was 2.2 eV too low. Three more were stopped unfinished.", "properties": {"electron barrier": {"bar": "missed, with an error in a change of substrate of 0.63 eV, against a bar of 0.40 and 1.31 for predicting no change", "least_change_taken_as_resolved": "0.65 eV"}, "hole barrier": {"bar": "missed, with an error in a change of substrate of 0.80 eV, against a bar of 0.40 and 1.71 for predicting no change", "least_change_taken_as_resolved": "0.8 eV"}}, "failed": {"a barrier's change between two metals on one substrate": "an error of 0.44 eV, against a bar of 0.40 and 0.38 for predicting no change", "work of separation": "an error in a change of 1.04 J/m², against a bar of 0.45 and 0.54 for predicting no change"}}, "known_limit": "Against measurements of liquid metals on crystals with a gap, this method's works of separation did worse than predicting no change. They are those of ideal, clean faces, and can be many times the measured ones, above all on diamond, SiC and nitrides.", "warnings": ["Nothing tests how far the two crystals would react in time, or whether this interface could be grown. Other faces, endings or oxygen contents can give very different values."], "caution": "Some of these results are doubtful; see the notes after them.", "substrate": {"formula": "HfS2", "space_group": "P-3m1", "lattice_lengths_A": [3.63, 3.63, 5.885], "face": "(0001)", "cells_in_the_ending": 1, "outer_planes_before_relaxing": "S, Hf at 1.4 Å, S at 2.9 Å", "on_the_relaxed_bare_face": "each element's outermost atom lies at a depth of 0.0 Å for S and 1.4 Å for Hf", "hse06_gap_eV": 1.85, "r2scan_rvv10_gap_without_spin_orbit_coupling_eV": 1.33, "spin_orbit_coupling_included": true, "bare_ionisation_energy_eV": 6.81, "bare_electron_affinity_eV": 4.96}, "film": {"formula": "TaO2", "space_group": "P4_2/mnm", "lattice_lengths_A": [4.948, 4.948, 2.853], "face": "(100)", "cells_in_the_ending": 1, "outer_planes_before_relaxing": "O, Ta at 1.1 Å, O at 2.1 Å, O at 2.5 Å", "on_the_relaxed_bare_face": "each element's outermost atom lies at a depth of 0.0 Å for O and 1.3 Å for Ta", "note": "The lattice lengths are the unstrained crystal's, and the bare levels the strained film's.", "bare_work_function_eV": 4.88}, "fit": "6 cells of TaO₂(100) on 7 of HfS₂(0001), with [01-3] along [5-4-10], in 79.9 Å² and 174 atoms; the film is strained by −2.8% and −2.9% in the plane and +3.4% along its normal", "values": {"electron_barrier_eV": 0.27, "hole_barrier_eV": 1.58, "work_of_separation_J_per_m2": 0.24, "shortest_distance_across_A": 2.92, "interface_dipole_eV": -0.35}, "standard_errors": {"electron_barrier_eV": 0.2, "hole_barrier_eV": 0.2, "interface_dipole_eV": 0.2}, "definitions": {"electron_barrier_eV": "The substrate's conduction edge less the Fermi level.", "hole_barrier_eV": "The Fermi level less the substrate's valence edge.", "work_of_separation_J_per_m2": "The energy to part the interface into two relaxed slabs, with the film still strained.", "shortest_distance_across_A": "The shortest distance between an atom of the substrate and one of the film.", "interface_dipole_eV": "How far joining raises the film's levels against the substrate's, from where a common vacuum level puts them.", "standard_errors": "Rough allowances for tied endings, a field in a slab, charge in r²SCAN's bands or a semimetal's gap on the k-mesh. They aren't statistical, and leave out the method's own error."}, "search": ["the learned potential PET-MAD, with D3's dispersion, relaxed 32 placings, and has a work of separation of 0.24 J/m² for this one", "HfS₂ ends, before relaxing and in one cell of its face, in S, Hf at 1.4 Å, S at 2.9 Å", "TaO₂ ends, before relaxing and in one cell of its face, in O, Ta at 1.1 Å, O at 2.1 Å, O at 2.5 Å"], "other_endings": [], "bonding": "shortest distance across 2.92 Å (O–S, the film's atom first); contacts within 1.17 times their covalent radii and 0.7 Å of both atoms' shortest: none", "structure": {"cell_A": [[-1.815, 9.431, 0.0], [-7.26, -6.287, 0.0], [0.0, 0.0, 50.4]], "symbols": "S Hf S S Hf S S Hf S S Hf S S Hf S S Hf S S Hf S S Hf S S Hf S S Hf S S Hf S S Hf S S Hf S S Hf S S Hf S S Hf S S Hf S S Hf S S Hf S S Hf S S Hf S S Hf S S Hf S S Hf S S Hf S S Hf S S Hf S S Hf S O Ta O O Ta O O Ta O O Ta O O Ta O O Ta O O Ta O O Ta O O Ta O O Ta O O Ta O O Ta O O Ta O O Ta O O Ta O O Ta O O Ta O O Ta O O Ta O O Ta O O Ta O O Ta O O Ta O O Ta O O Ta O O Ta O O Ta O O Ta O O Ta O O Ta O", "substrate_atoms": 84, "positions_from_the_learned_potential_A": [[-3.63, -2.1, 7.36], [-5.45, -3.16, 8.8], [-5.45, -1.06, 10.23], [-3.63, -2.1, 13.25], [-5.44, -3.14, 14.68], [-5.44, -1.05, 16.12], [-3.63, -2.1, 19.13], [-5.44, -3.14, 20.57], [-5.44, -1.05, 22.0], [-3.62, -2.07, 25.04], [-5.44, -3.13, 26.46], [-5.46, -1.04, 27.92], [-5.45, 1.04, 7.36], [-7.27, -0.01, 8.8], [-7.26, 2.09, 10.23], [-5.44, 1.05, 13.25], [-7.26, 0.0, 14.68], [-7.26, 2.1, 16.12], [-5.44, 1.05, 19.13], [-7.26, 0.0, 20.57], [-7.26, 2.1, 22.0], [-5.42, 1.07, 25.04], [-7.26, 0.01, 26.44], [-7.28, 2.11, 27.88], [-1.82, 1.04, 7.36], [-3.64, -0.01, 8.8], [-3.63, 2.09, 10.23], [-1.81, 1.05, 13.25], [-3.63, 0.0, 14.68], [-3.63, 2.1, 16.12], [-1.81, 1.05, 19.13], [-3.63, 0.0, 20.57], [-3.63, 2.1, 22.0], [-1.84, 1.06, 25.01], [-3.62, 0.01, 26.5], [-3.61, 2.13, 27.93], [-3.63, 4.18, 7.36], [-5.45, 3.13, 8.8], [-5.45, 5.23, 10.23], [-3.63, 4.19, 13.25], [-5.44, 3.14, 14.68], [-5.44, 5.24, 16.12], [-3.63, 4.19, 19.13], [-5.44, 3.14, 20.57], [-5.44, 5.24, 22.0], [-3.65, 4.21, 25.03], [-5.44, 3.15, 26.49], [-5.44, 5.25, 27.92], [-7.26, 4.18, 7.36], [-1.82, 9.42, 8.8], [-7.26, -4.2, 10.23], [-7.26, 4.19, 13.25], [0.0, 0.0, 14.68], [-7.26, -4.19, 16.12], [-7.26, 4.19, 19.13], [0.0, 0.0, 20.57], [-7.26, -4.19, 22.0], [-7.23, 4.21, 25.02], [-7.26, -6.27, 26.4], [-7.27, -4.18, 27.83], [-7.26, -2.1, 7.36], [-1.82, 3.13, 8.8], [-1.82, 5.23, 10.23], [-7.26, -2.1, 13.25], [-1.81, 3.14, 14.68], [-1.81, 5.24, 16.12], [-7.26, -2.1, 19.13], [-1.81, 3.14, 20.57], [-1.81, 5.24, 22.0], [-7.24, -2.08, 25.0], [-1.81, 3.16, 26.42], [-1.8, 5.25, 27.86], [-1.82, 7.33, 7.36], [-3.64, 6.27, 8.8], [-1.82, -1.06, 10.23], [-1.81, 7.33, 13.25], [-3.63, 6.29, 14.68], [-1.81, -1.05, 16.12], [-1.81, 7.33, 19.13], [-3.63, 6.29, 20.57], [-1.81, -1.05, 22.0], [-1.82, 7.34, 25.0], [-3.63, 6.3, 26.47], [-1.78, -1.02, 27.88], [-6.93, -5.62, 43.04], [-7.49, -4.26, 41.77], [-1.94, -1.29, 41.13], [-1.16, 1.23, 40.32], [-1.18, -0.63, 39.34], [-3.0, -0.37, 38.4], [-0.25, 0.17, 37.83], [-7.55, -4.31, 36.81], [-2.13, -1.44, 35.83], [-1.18, 1.18, 35.26], [-1.26, -0.62, 34.27], [-3.11, -0.45, 33.3], [-0.51, -0.08, 32.46], [-7.6, -4.41, 31.94], [-2.81, -2.09, 30.55], [-3.3, -2.47, 43.04], [-3.86, -1.12, 41.77], [-5.56, -4.43, 41.13], [-4.79, -1.92, 40.32], [-4.81, -3.77, 39.34], [-6.63, -3.52, 38.4], [-3.88, -2.97, 37.83], [-3.92, -1.16, 36.81], [-5.75, -4.59, 35.84], [-4.87, -1.97, 35.18], [-4.81, -3.85, 34.28], [-6.7, -3.53, 33.36], [-4.19, -3.2, 32.46], [-3.97, -1.31, 31.83], [-6.44, -5.13, 30.56], [-6.93, 1.72, 43.04], [-7.49, 3.07, 41.77], [-1.94, 6.05, 41.13], [-8.42, 2.27, 40.32], [-8.44, 0.42, 39.34], [-3.0, 6.96, 38.4], [-7.51, 1.22, 37.83], [-7.55, 3.03, 36.81], [-2.11, 5.89, 35.81], [-8.49, 2.21, 35.18], [-8.42, 0.35, 34.26], [-3.04, 6.91, 33.35], [-7.66, 1.06, 32.46], [-7.68, 3.01, 31.83], [-2.66, 5.47, 30.72], [-3.3, 4.86, 43.04], [-3.86, 6.22, 41.77], [-5.56, 2.9, 41.13], [-4.79, 5.42, 40.32], [-4.81, 3.56, 39.34], [-6.63, 3.82, 38.4], [-3.88, 4.36, 37.83], [-3.92, 6.17, 36.81], [-5.75, 2.76, 35.84], [-4.84, 5.41, 35.26], [-4.89, 3.62, 34.28], [-6.73, 3.73, 33.32], [-4.06, 4.15, 32.5], [-4.05, 6.12, 31.93], [-6.14, 2.39, 30.8], [-5.12, -0.38, 43.04], [-5.67, 0.98, 41.77], [-7.38, -2.34, 41.13], [-6.6, 0.18, 40.32], [-6.63, -1.68, 39.34], [-1.19, 4.87, 38.4], [-5.7, -0.87, 37.83], [-5.73, 0.93, 36.81], [-7.57, -2.48, 35.82], [-6.62, 0.17, 35.23], [-6.7, -1.63, 34.26], [-1.27, 4.8, 33.28], [-5.89, -1.0, 32.47], [-5.69, 0.96, 31.93], [-0.82, 3.3, 30.67], [-1.49, 2.77, 43.04], [-2.04, 4.12, 41.77], [-3.75, 0.81, 41.13], [-2.97, 3.32, 40.32], [-3.0, 1.47, 39.34], [-4.82, 1.72, 38.4], [-2.07, 2.27, 37.83], [-2.1, 4.08, 36.81], [-3.92, 0.65, 35.84], [-3.04, 3.26, 35.17], [-2.95, 1.37, 34.28], [-4.84, 1.7, 33.43], [-2.29, 2.11, 32.5], [-2.15, 4.02, 31.81], [-4.37, 0.29, 30.78]], "relaxed_positions_A": [[-3.63, -2.1, 7.36], [-5.45, -3.16, 8.8], [-5.45, -1.06, 10.23], [-3.63, -2.1, 13.25], [-5.44, -3.14, 14.68], [-5.44, -1.05, 16.12], [-3.63, -2.1, 19.13], [-5.44, -3.14, 20.57], [-5.44, -1.05, 22.0], [-3.62, -2.07, 25.05], [-5.44, -3.14, 26.47], [-5.45, -1.04, 27.93], [-5.45, 1.04, 7.36], [-7.27, -0.01, 8.8], [-7.26, 2.09, 10.23], [-5.44, 1.05, 13.25], [-7.26, 0.0, 14.68], [-7.26, 2.1, 16.12], [-5.44, 1.05, 19.13], [-7.26, 0.0, 20.57], [-7.26, 2.1, 22.0], [-5.42, 1.07, 25.05], [-7.26, 0.02, 26.45], [-7.28, 2.11, 27.9], [-1.82, 1.04, 7.36], [-3.64, -0.01, 8.8], [-3.63, 2.09, 10.23], [-1.81, 1.05, 13.25], [-3.63, 0.0, 14.68], [-3.63, 2.1, 16.12], [-1.81, 1.05, 19.13], [-3.63, 0.0, 20.57], [-3.63, 2.1, 22.0], [-1.84, 1.06, 25.01], [-3.62, 0.01, 26.51], [-3.61, 2.13, 27.93], [-3.63, 4.18, 7.36], [-5.45, 3.13, 8.8], [-5.45, 5.23, 10.23], [-3.63, 4.19, 13.25], [-5.44, 3.14, 14.68], [-5.44, 5.24, 16.12], [-3.63, 4.19, 19.13], [-5.44, 3.14, 20.57], [-5.44, 5.24, 22.0], [-3.65, 4.21, 25.03], [-5.44, 3.16, 26.49], [-5.44, 5.25, 27.93], [-7.26, 4.18, 7.36], [-1.82, 9.42, 8.8], [-7.26, -4.2, 10.23], [-7.26, 4.19, 13.25], [0.0, 0.0, 14.68], [-7.26, -4.19, 16.12], [-7.26, 4.19, 19.13], [0.0, 0.0, 20.57], [-7.26, -4.19, 22.0], [-7.23, 4.2, 25.02], [-7.26, -6.26, 26.43], [-7.27, -4.17, 27.85], [-7.26, -2.1, 7.36], [-1.82, 3.13, 8.8], [-1.82, 5.23, 10.23], [-7.26, -2.1, 13.25], [-1.81, 3.14, 14.68], [-1.81, 5.24, 16.12], [-7.26, -2.1, 19.13], [-1.81, 3.14, 20.57], [-1.81, 5.24, 22.0], [-7.24, -2.07, 25.01], [-1.8, 3.17, 26.42], [-1.8, 5.25, 27.88], [-1.82, 7.33, 7.36], [-3.64, 6.27, 8.8], [-1.82, -1.06, 10.23], [-1.81, 7.33, 13.25], [-3.63, 6.29, 14.68], [-1.81, -1.05, 16.12], [-1.81, 7.33, 19.13], [-3.63, 6.29, 20.57], [-1.81, -1.05, 22.0], [-1.82, 7.34, 25.02], [-3.62, 6.31, 26.48], [-1.78, -1.02, 27.91], [-6.96, -5.65, 43.05], [-7.52, -4.29, 41.78], [-1.96, -1.32, 41.14], [-1.19, 1.19, 40.33], [-1.21, -0.66, 39.36], [-3.03, -0.41, 38.41], [-0.28, 0.14, 37.84], [-7.58, -4.34, 36.82], [-2.13, -1.49, 35.86], [-1.19, 1.18, 35.24], [-1.3, -0.64, 34.32], [-3.08, -0.47, 33.26], [-0.48, -0.12, 32.56], [-7.61, -4.44, 32.0], [-2.92, -2.26, 30.48], [-3.33, -2.5, 43.05], [-3.89, -1.15, 41.78], [-5.59, -4.46, 41.14], [-4.82, -1.95, 40.33], [-4.84, -3.81, 39.36], [-6.66, -3.55, 38.41], [-3.91, -3.0, 37.84], [-3.95, -1.2, 36.82], [-5.79, -4.59, 35.86], [-4.87, -1.98, 35.2], [-4.82, -3.9, 34.33], [-6.69, -3.53, 33.36], [-4.22, -3.14, 32.57], [-3.96, -1.35, 31.78], [-6.58, -5.21, 30.49], [-6.96, 1.69, 43.05], [-7.52, 3.04, 41.78], [-1.96, 6.01, 41.14], [-8.45, 2.24, 40.33], [-8.47, 0.38, 39.36], [-3.03, 6.93, 38.41], [-7.54, 1.19, 37.84], [-7.58, 3.0, 36.82], [-2.12, 5.84, 35.82], [-8.5, 2.2, 35.2], [-8.43, 0.33, 34.27], [-3.05, 6.89, 33.35], [-7.61, 1.08, 32.48], [-7.73, 3.02, 31.79], [-2.62, 5.54, 30.77], [-3.33, 4.83, 43.05], [-3.89, 6.18, 41.78], [-5.59, 2.87, 41.14], [-4.82, 5.38, 40.33], [-4.84, 3.53, 39.36], [-6.66, 3.79, 38.41], [-3.91, 4.33, 37.84], [-3.95, 6.14, 36.82], [-5.76, 2.72, 35.84], [-4.82, 5.39, 35.25], [-4.92, 3.59, 34.29], [-6.74, 3.75, 33.27], [-4.02, 4.13, 32.52], [-4.08, 6.1, 31.98], [-6.09, 2.48, 30.84], [-5.15, -0.41, 43.05], [-5.7, 0.94, 41.78], [-7.41, -2.37, 41.14], [-6.63, 0.15, 40.33], [-6.66, -1.71, 39.36], [-1.22, 4.83, 38.41], [-5.73, -0.91, 37.84], [-5.76, 0.9, 36.82], [-7.6, -2.49, 35.82], [-6.63, 0.17, 35.21], [-6.71, -1.64, 34.28], [-1.24, 4.8, 33.2], [-5.85, -0.95, 32.5], [-5.67, 0.98, 31.87], [-0.74, 3.32, 30.7], [-1.52, 2.73, 43.05], [-2.07, 4.09, 41.78], [-3.78, 0.77, 41.14], [-3.0, 3.29, 40.33], [-3.03, 1.43, 39.36], [-4.85, 1.69, 38.41], [-2.1, 2.24, 37.84], [-2.13, 4.04, 36.82], [-3.96, 0.64, 35.85], [-3.07, 3.23, 35.21], [-2.98, 1.35, 34.29], [-4.86, 1.68, 33.39], [-2.3, 2.15, 32.54], [-2.12, 4.02, 31.74], [-4.27, 0.33, 30.82]], "largest_force_eV_per_A": 0.059}, "notes_on_the_results": {"warnings": ["The Fermi level has reached r²SCAN's own conduction band, whose carriers hold it back, so the barriers are less sure. The edges are read just behind the relaxed atoms."]}, "run_times": ["structure search with the learned potential PET-MAD and D3 (174 atoms): 294 s on 16 vCPUs (AMD EPYC).", "r²SCAN+rVV10 potentials and edges of a bulk crystal in our DFT code (3 atoms): 5 s on 16 vCPUs (AMD EPYC).", "HSE06 band edges of a bulk crystal in our DFT code (3 atoms): 8 s on 16 vCPUs (AMD EPYC).", "r²SCAN+rVV10 relaxation of a slab in our DFT code, 3 runs (84 to 174 atoms): 29 to 981 s each on 16 vCPUs (AMD EPYC, Intel Xeon).", "r²SCAN+rVV10 single point of a slab in our DFT code (174 atoms): 271 s on 60 vCPUs (AMD EPYC).", "r²SCAN+rVV10 single point of a slab in our DFT code, 2 runs (84 to 90 atoms): 166 to 191 s each on 16 vCPUs (Intel Xeon)."]}